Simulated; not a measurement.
{"subject": "Diffusion of Al along the coincidence interface of Rh(111) with Ti-terminated TiN(111)", "series": ["Solutes and the host's own atoms diffusing along the coincidence interface of Rh(111) with Ti-terminated TiN(111), in which the moving element changes", "Diffusion of Al along interfaces of Rh (fcc), in which the liner or cap changes"], "method": "Plane-wave PAW r²SCAN, at a cutoff of 510 eV, with no spin–orbit coupling, zero-point energy, tunnelling or entropy. The periodic cell has 187 sites and one defect, 10.7 Å from its images. Its size is fixed, as are the atoms at its second interface, 13.2 Å away through the Rh and 9.4 Å on the other side. The perfect crystal's cell has 108 sites, and meshes that are about as dense. A learned potential proposed the defect's forms and the hops between them, some of several atoms at once, from 4.5 Å into the Rh, where heights are negative, to 1.0 Å beyond the interface. The guest wasn't tried on the sites of the TiN or inside that, where it may lie lower. An optimiser of ours then relaxed on r²SCAN's forces the forms that might be lowest, and the forms and saddles of the lowest routes, aiming at 0.03 eV/Å, on 4 k-points and with a Gaussian smearing of 0.25 eV. Those runs had no spin. It passed by those of the host's hops that the potential, corrected by the case's DFT results, put about 0.3 eV or more under their route's top. Hops in which atoms pass from site to site in a ring round the cell were left out. Each relaxed hop was traced from end to end, in steps that move no atom by more than about 1 Å, so a short one may have no points but its ends and its top. No frequencies were calculated. Each energy is a single point on 25 k-points, with a search for lower electronic states, extrapolated from a smearing of 0.15 eV. There the program solves a few k-points and interpolates to the rest, and the search's trials take a coarser mesh. The other methods are such single points on r²SCAN's deciding structures, on 25 k-points, scaled to their own volume of Rh: PBEsol (480 eV, lengths × 0.9943) and RPBE (480 eV, lengths × 1.0142). Lengths, charges and moments are r²SCAN's. A route is a chain of hops that carries Al on without end, at least partly along the named direction, and its migration barrier is its highest point over that defect's lowest form. A guest and its vacancy or extra atom travel together, within about half the cell's width, so routes on which they part are left out. Each activation energy counts from the lowest state in its own cell, so where the interface binds the mover it can have a higher one than the crystal and still carry more. An activation energy adds the cost of forming that defect from the lowest state of Al in the same cell, with the host's atoms taken from or given to the perfect crystal.", "known_errors": "In random cases without a gap, a second search, twice as hard and on another potential, changed the easiest direction's value by 0.03 eV on average (2% of the mean value), and by over 0.1 eV in 4 of 32, and the other direction's by 0.02 eV on average (1% of the mean value), and by over 0.1 eV in 3 of 32. In tests, mostly of metals' grain boundaries, a new search in a cell of about twice the area changed the easiest direction's value by 0.15 eV on average (8% of the mean value), and by over 0.1 eV in 7 of 12, and the other direction's by 0.13 eV on average (6% of the mean value), and by over 0.1 eV in 3 of 11. One ordered boundary or interface at 0 K isn't a real one, which is more disordered and has many routes.", "lab_check": "This sort missed its lab check, of activation energies along wires' interfaces. Differences between liners or caps were off by 0.39 eV, or 128% of their measured size. Real liners and caps are often amorphous, and ours are crystals.", "clean_interface": {"method": "r²SCAN", "surface_cells_of_wire_and_partner": [16, 13], "angle_between_their_shortest_lattice_vectors_deg": 13.9, "wire_strain_percent": 0, "partner_principal_strains_percent": [-0.4, -0.4], "wire_thickness_A": 13.2, "partner_thickness_A": 9.4, "wire_atoms_in_a_full_layer": 16, "wire_atoms_added_at_the_interface": 0, "wires_outer_layers": [{"atoms": 16, "spacing_from_the_partners_first_layer_A": 2.15}], "pairs_across_the_interface": {"Rh-N": {"shortest_A": 3.32}, "Rh-Ti": {"shortest_A": 2.34, "within_3.62_A": {"pairs_per_nm2": 54.0, "mean_A": 2.91}}}, "work_of_separation_J_m2": 5.56, "work_of_parting_one_layer_within_the_wire_J_m2": 3.4, "found_by": "learned potentials' searches over translations and the number of the wire's atoms, with the lowest forms relaxed in r²SCAN. The orientation and termination were chosen, and the interface was kept sharp."}, "doubts": ["Some of these results are doubtful; see the notes after them."], "in_the_perfect_crystal": [{"defect": "Al on a site", "searched": {"PET-MAD": {"starts": 5, "forms": 1}, "r²SCAN": {"forms": 1}}, "forms": [{"form": "A", "Al": {"neighbours_A": {"Rh": [2.68, 2.68, 2.68, 2.68, 2.68, 2.68, 2.68, 2.68, 2.68, 2.68, 2.68, 2.68]}, "next_atom_beyond_those_A": 3.79, "Voronoi_volume_A3": 13.6, "from_the_nearest_Rh_site_A": 0.0, "Bader_charge_e": 2.13}, "over_the_lowest_form_eV": {"r²SCAN": 0.0}}], "lowest_form_over_the_lowest_state_of_Al_here_eV": {"r²SCAN": 0.0, "PBEsol": 0.0, "RPBE": 0.0}}, {"defect": "Al in place of Rh, with one Rh vacancy", "searched": {"PET-MAD": {"starts": 20, "forms": 4, "paths": 9}, "r²SCAN": {"forms": 3, "paths": 2}}, "forms": [{"form": "A", "Al": {"neighbours_A": {"Rh": [2.66, 2.66, 2.66, 2.66, 2.68, 2.68, 2.68, 2.69, 2.69, 2.69, 2.7, 2.74]}, "next_atom_beyond_those_A": 3.76, "Voronoi_volume_A3": 13.7, "from_the_nearest_Rh_site_A": 0.05, "Bader_charge_e": 2.12}, "emptiest_Rh_site_before_it_was_emptied": {"neighbours_A": {"Rh": [2.69, 2.69, 2.69, 2.69, 2.69, 2.69, 2.69, 2.69, 2.69, 2.69, 2.69, 2.69]}, "next_atom_beyond_those_A": 3.8, "Voronoi_volume_A3": 13.7}, "nearest_atom_to_that_site_now_A": 2.64, "Al_to_that_A": 5.33, "over_the_lowest_form_eV": {"r²SCAN": 0.0}}, {"form": "B", "Al": {"neighbours_A": {"Rh": [2.63, 2.63, 2.63, 2.64, 2.67, 2.67, 2.71, 2.71, 2.71, 2.71, 2.74]}, "next_atom_beyond_those_A": 3.72, "Voronoi_volume_A3": 14.6, "from_the_nearest_Rh_site_A": 0.06, "Bader_charge_e": 2.07}, "emptiest_Rh_site_before_it_was_emptied": {"neighbours_A": {"Rh": [2.69, 2.69, 2.69, 2.69, 2.69, 2.69, 2.69, 2.69, 2.69, 2.69, 2.69, 2.69]}, "next_atom_beyond_those_A": 3.8, "Voronoi_volume_A3": 13.7}, "nearest_atom_to_that_site_now_A": 2.62, "Al_to_that_A": 2.62, "over_the_lowest_form_eV": {"r²SCAN": 0.07}}], "lowest_form_over_the_lowest_state_of_Al_here_eV": {"r²SCAN": 1.77, "PBEsol": 2.01, "RPBE": 1.66}, "main_hops": [{"hop": 1, "between_forms": ["B", "B"], "atoms_that_move_A": [["Al", 2.56]], "Al_at_the_top": {"neighbours_A": {"Rh": [2.4, 2.4, 2.4, 2.4]}, "next_atom_beyond_those_A": 2.94, "Voronoi_volume_A3": 16.8, "Bader_charge_e": 2.07}, "top_over_its_two_ends_eV": {"r²SCAN": [0.75, 0.75]}, "top_over_the_lowest_form_eV": {"r²SCAN": 0.82}}, {"hop": 2, "between_forms": ["B", "B"], "atoms_that_move_A": [["Rh", 2.62]], "Rh_at_the_top": {"neighbours_A": {"Al": [2.39], "Rh": [2.44, 2.48, 2.57, 2.79, 2.8, 3.04, 3.04]}, "next_atom_beyond_those_A": 3.39, "Voronoi_volume_A3": 17.2, "Bader_charge_e": -0.33}, "top_over_its_two_ends_eV": {"r²SCAN": [1.63, 1.63]}, "top_over_the_lowest_form_eV": {"r²SCAN": 1.7}}], "lowest_route_in_any_direction": {"hops_in_a_repeat": 4, "repeat_A": 2.69, "highest_hop": 2, "migration_barrier_eV": {"r²SCAN": 1.7, "PBEsol": 1.81, "RPBE": 1.55}}}, {"defect": "Al as an interstitial, or on a site beside an interstitial Rh atom", "not_calculated": "The learned potential put this defect's forms, and any routes that it found, over 1 eV above another's."}], "at_the_interface": [{"defect": "Al on a site", "searched": {"PET-MAD": {"starts": 28, "forms": 12}, "r²SCAN": {"forms": 6}}, "forms": [{"form": "A", "Al": {"height_A": -3.3, "neighbours_A": {"Rh": [2.65, 2.67, 2.67, 2.67, 2.68, 2.69, 2.69, 2.7, 2.7, 2.71, 2.75, 2.78]}, "next_atom_beyond_those_A": 3.78, "Voronoi_volume_A3": 13.9, "from_the_nearest_Rh_site_A": 0.03, "Bader_charge_e": 2.04}, "over_the_lowest_form_eV": {"r²SCAN": 0.0}}, {"form": "B", "Al": {"height_A": -3.28, "neighbours_A": {"Rh": [2.64, 2.66, 2.67, 2.69, 2.69, 2.69, 2.71, 2.71, 2.73, 2.73, 2.75, 2.77]}, "next_atom_beyond_those_A": 3.71, "Voronoi_volume_A3": 14.0, "from_the_nearest_Rh_site_A": 0.04, "Bader_charge_e": 2.02}, "over_the_lowest_form_eV": {"r²SCAN": 0.03}}, {"form": "C", "Al": {"height_A": -3.34, "neighbours_A": {"Rh": [2.61, 2.63, 2.63, 2.68, 2.68, 2.69, 2.69, 2.7, 2.72, 2.74, 2.75, 2.82]}, "next_atom_beyond_those_A": 3.75, "Voronoi_volume_A3": 13.8, "from_the_nearest_Rh_site_A": 0.02, "Bader_charge_e": 2.04}, "over_the_lowest_form_eV": {"r²SCAN": 0.05}}], "lowest_form_over_the_lowest_state_of_Al_here_eV": {"r²SCAN": 0.0, "PBEsol": 0.0, "RPBE": 0.0}}, {"defect": "Al in place of Rh, with one Rh vacancy", "searched": {"PET-MAD": {"starts": 292, "forms": 282, "paths": 612}, "r²SCAN": {"forms": 33, "paths": 8, "further_tops_looked_at": 16}}, "forms": [{"form": "A", "Al": {"height_A": -3.29, "neighbours_A": {"Rh": [2.65, 2.68, 2.68, 2.68, 2.68, 2.69, 2.69, 2.7, 2.71, 2.72, 2.74, 2.78]}, "next_atom_beyond_those_A": 3.79, "Voronoi_volume_A3": 13.9, "from_the_nearest_Rh_site_A": 0.08, "Bader_charge_e": 2.02}, "emptiest_Rh_site_before_it_was_emptied": {"height_A": -1.18, "neighbours_A": {"Ti": [2.34], "Rh": [2.65, 2.65, 2.65, 2.66, 2.68, 2.69, 2.7, 2.71, 2.73]}, "next_atom_beyond_those_A": 3.4, "Voronoi_volume_A3": 14.0}, "nearest_atom_to_that_site_now_A": 2.13, "Al_to_that_A": 5.86, "over_the_lowest_form_eV": {"r²SCAN": 0.0}}, {"form": "B", "Al": {"height_A": -3.35, "neighbours_A": {"Rh": [2.61, 2.62, 2.63, 2.64, 2.65, 2.66, 2.69, 2.69, 2.7, 2.73, 2.75]}, "next_atom_beyond_those_A": 3.73, "Voronoi_volume_A3": 14.3, "from_the_nearest_Rh_site_A": 0.12, "Bader_charge_e": 2.03}, "emptiest_Rh_site_before_it_was_emptied": {"height_A": -1.18, "neighbours_A": {"Ti": [2.34], "Rh": [2.65, 2.65, 2.65, 2.66, 2.68, 2.69, 2.7, 2.71, 2.73]}, "next_atom_beyond_those_A": 3.4, "Voronoi_volume_A3": 14.0}, "nearest_atom_to_that_site_now_A": 2.12, "Al_to_that_A": 2.61, "over_the_lowest_form_eV": {"r²SCAN": 0.05}}, {"form": "C", "Al": {"height_A": -3.3, "neighbours_A": {"Rh": [2.64, 2.67, 2.68, 2.68, 2.69, 2.69, 2.7, 2.7, 2.7, 2.7, 2.75, 2.77]}, "next_atom_beyond_those_A": 3.79, "Voronoi_volume_A3": 13.9, "from_the_nearest_Rh_site_A": 0.03, "Bader_charge_e": 2.06}, "emptiest_Rh_site_before_it_was_emptied": {"height_A": -3.35, "neighbours_A": {"Rh": [2.65, 2.65, 2.66, 2.68, 2.68, 2.68, 2.69, 2.7, 2.71, 2.71, 2.76, 2.79]}, "next_atom_beyond_those_A": 3.76, "Voronoi_volume_A3": 13.9}, "nearest_atom_to_that_site_now_A": 2.46, "Al_to_that_A": 5.36, "over_the_lowest_form_eV": {"r²SCAN": 0.07}}, {"form": "D", "Al": {"height_A": -3.3, "neighbours_A": {"Rh": [2.65, 2.66, 2.66, 2.68, 2.69, 2.69, 2.69, 2.69, 2.69, 2.76, 2.77]}, "next_atom_beyond_those_A": 3.68, "Voronoi_volume_A3": 14.9, "from_the_nearest_Rh_site_A": 0.07, "Bader_charge_e": 1.97}, "emptiest_Rh_site_before_it_was_emptied": {"height_A": -3.34, "neighbours_A": {"Rh": [2.66, 2.67, 2.67, 2.68, 2.69, 2.69, 2.69, 2.7, 2.71, 2.72, 2.73, 2.74]}, "next_atom_beyond_those_A": 3.73, "Voronoi_volume_A3": 13.9}, "nearest_atom_to_that_site_now_A": 2.57, "Al_to_that_A": 2.61, "over_the_lowest_form_eV": {"r²SCAN": 0.26}}, {"form": "E", "Al": {"height_A": -3.35, "neighbours_A": {"Rh": [2.6, 2.66, 2.67, 2.67, 2.69, 2.7, 2.7, 2.7, 2.71, 2.73, 2.73]}, "next_atom_beyond_those_A": 3.71, "Voronoi_volume_A3": 14.9, "from_the_nearest_Rh_site_A": 0.02, "Bader_charge_e": 1.99}, "emptiest_Rh_site_before_it_was_emptied": {"height_A": -3.33, "neighbours_A": {"Rh": [2.66, 2.67, 2.67, 2.67, 2.67, 2.69, 2.69, 2.69, 2.7, 2.73, 2.77, 2.79]}, "next_atom_beyond_those_A": 3.79, "Voronoi_volume_A3": 13.9}, "nearest_atom_to_that_site_now_A": 2.61, "Al_to_that_A": 2.66, "over_the_lowest_form_eV": {"r²SCAN": 0.33}}, {"form": "F", "Al": {"height_A": -3.29, "neighbours_A": {"Rh": [2.66, 2.67, 2.67, 2.68, 2.68, 2.68, 2.69, 2.69, 2.7, 2.73, 2.74, 2.79]}, "next_atom_beyond_those_A": 3.78, "Voronoi_volume_A3": 13.9, "from_the_nearest_Rh_site_A": 0.12, "Bader_charge_e": 2.03}, "emptiest_Rh_site_before_it_was_emptied": {"height_A": -1.07, "neighbours_A": {"Ti": [2.37, 3.02, 3.06], "Rh": [2.62, 2.66, 2.67, 2.71, 2.73, 2.73, 2.73, 2.74, 2.79]}, "next_atom_beyond_those_A": 3.62, "Voronoi_volume_A3": 14.1}, "nearest_atom_to_that_site_now_A": 2.21, "Al_to_that_A": 5.81, "over_the_lowest_form_eV": {"r²SCAN": 0.49}}, {"form": "G", "Al": {"height_A": -3.3, "neighbours_A": {"Rh": [2.66, 2.66, 2.67, 2.68, 2.68, 2.68, 2.68, 2.69, 2.7, 2.71, 2.75, 2.83]}, "next_atom_beyond_those_A": 3.77, "Voronoi_volume_A3": 13.9, "from_the_nearest_Rh_site_A": 0.05, "Bader_charge_e": 2.03}, "emptiest_Rh_site_before_it_was_emptied": {"height_A": -1.02, "neighbours_A": {"Ti": [2.6, 2.61, 2.97], "Rh": [2.62, 2.65, 2.65, 2.67, 2.71, 2.76, 2.77, 2.79, 2.8]}, "next_atom_beyond_those_A": 3.53, "Voronoi_volume_A3": 14.1}, "nearest_atom_to_that_site_now_A": 2.48, "Al_to_that_A": 4.65, "over_the_lowest_form_eV": {"r²SCAN": 0.81}}], "lowest_form_over_the_lowest_state_of_Al_here_eV": {"r²SCAN": 1.4, "PBEsol": 1.49, "RPBE": 1.32}, "main_hops": [{"hop": 1, "between_forms": ["D", "E"], "atoms_that_move_A": [["Al", 2.6]], "Al_at_the_top": {"height_A": -3.31, "neighbours_A": {"Rh": [2.4, 2.42, 2.46, 2.47, 2.78, 2.92, 2.95, 3.04]}, "next_atom_beyond_those_A": 3.44, "Voronoi_volume_A3": 17.1, "Bader_charge_e": 2.01}, "top_over_its_two_ends_eV": {"r²SCAN": [0.77, 0.69]}, "top_over_the_lowest_form_eV": {"r²SCAN": 1.03}}, {"hop": 2, "between_forms": ["one that isn't listed", "G"], "atoms_that_move_A": [["Rh", 2.36]], "Rh_at_the_top": {"height_A": -0.88, "neighbours_A": {"Ti": [2.42, 2.55], "Rh": [2.55, 2.6, 2.64]}, "next_atom_beyond_those_A": 2.93, "Voronoi_volume_A3": 17.4, "Bader_charge_e": -0.69}, "top_over_the_lowest_form_eV": {"r²SCAN": 1.76}}, {"hop": 3, "between_forms": ["F", "G"], "atoms_that_move_A": [["Rh", 2.59]], "Rh_at_the_top": {"height_A": -0.87, "neighbours_A": {"Ti": [2.42, 2.54, 2.73], "Rh": [2.5, 2.54, 2.62]}, "next_atom_beyond_those_A": 3.1, "Voronoi_volume_A3": 17.0, "Bader_charge_e": -0.66}, "top_over_its_two_ends_eV": {"r²SCAN": [1.31, 0.99]}, "top_over_the_lowest_form_eV": {"r²SCAN": 1.8}}], "lowest_route_along_[-101]": {"hops_in_a_repeat": 29, "repeat_A": {"[-101]": 10.75, "[1-21]": 0.0}, "highest_hop": 3, "migration_barrier_eV": {"r²SCAN": 1.8, "PBEsol": 1.9, "RPBE": 1.63}}, "lowest_route_along_[1-21]": {"hops_in_a_repeat": 29, "repeat_A": {"[-101]": 5.38, "[1-21]": 9.31}, "highest_hop": 3, "migration_barrier_eV": {"r²SCAN": 1.8, "PBEsol": 1.9, "RPBE": 1.63}}}, {"defect": "Al as an interstitial, or on a site beside an interstitial Rh atom", "not_calculated": "The learned potential put this defect's forms, and any routes that it found, over 1 eV above another's."}], "result": {"in the perfect crystal": {"carried_in_r²SCAN_by": "Al in place of Rh, with one Rh vacancy", "activation_energy_eV": {"r²SCAN": 3.47, "PBEsol": 3.81, "RPBE": 3.21}}, "along [-101]": {"carried_in_r²SCAN_by": "Al in place of Rh, with one Rh vacancy", "activation_energy_eV": {"r²SCAN": 3.2, "PBEsol": 3.39, "RPBE": 2.95}}, "along [1-21]": {"carried_in_r²SCAN_by": "Al in place of Rh, with one Rh vacancy", "activation_energy_eV": {"r²SCAN": 3.2, "PBEsol": 3.39, "RPBE": 2.95}}, "segregation_energy_eV_negative_if_bound": {"r²SCAN": 0.02, "PBEsol": -0.03, "RPBE": -0.01}, "easiest_top_over_the_lowest_state_in_the_perfect_crystal_eV": {"r²SCAN": 3.22, "PBEsol": 3.36, "RPBE": 2.95}, "easiest_direction_less_the_perfect_crystal_eV": {"r²SCAN": -0.26, "PBEsol": -0.42, "RPBE": -0.25}, "agreement": "The methods agree on the sign. In r²SCAN, PBEsol and RPBE the activation energy is lower along the interface. They span 0.17 eV, or 40% of the largest.", "with_the_segregation_energy_counted": {"about": "That difference plus the segregation energy is the change in the activation energy of the flux of Al, while it's dilute and in equilibrium with the perfect crystal. A strongly bound one soon fills its sites, and then gains less.", "easiest_direction_less_the_perfect_crystal_eV": {"r²SCAN": -0.25, "PBEsol": -0.45, "RPBE": -0.26}, "agreement": "The methods agree on the sign. In r²SCAN, PBEsol and RPBE that flux has a lower activation energy along the interface. They span 0.20 eV, or 44% of the largest."}, "log10_rates": {"about": "The common logarithm of (kT/h) exp(−E/kT), per second, with that activation energy as E. The prefactor is assumed, and entropies and correlation are left out, so it may be off by a few powers of ten.", "at_100_C": {"easiest direction": {"r²SCAN": -30.3, "PBEsol": -32.9, "RPBE": -27.0, "spread": 5.9}, "perfect crystal": {"r²SCAN": -34.0, "PBEsol": -38.6, "RPBE": -30.5, "spread": 8.1}}, "at_400_C": {"easiest direction": {"r²SCAN": -10.8, "PBEsol": -12.2, "RPBE": -8.9, "spread": 3.3}, "perfect crystal": {"r²SCAN": -12.8, "PBEsol": -15.4, "RPBE": -10.9, "spread": 4.5}}}}, "structures": {"of": "Al in place of Rh, with one Rh vacancy, at the interface, relaxed in r²SCAN", "cell_A": [[10.7495, 0.0, 0.0], [-5.3747, 9.3093, 0.0], [5.3747, -3.1031, 22.6404]], "interface_at_z_A": 11.32, "symbols": "N N N N N N N N N N N N N Ti Ti Ti Ti Ti Ti Ti Ti Ti Ti Ti Ti Ti Rh Rh Rh Rh Rh Rh Rh Rh Rh Rh Rh Rh Rh Rh Rh Rh Ti Ti Ti Ti Ti Ti Ti Ti Ti Ti Ti Ti Ti N N N N N N N N N N N N N Ti Ti Ti Ti Ti Ti Ti Ti Ti Ti Ti Ti Ti N N N N N N N N N N N N N Ti Ti Ti Ti Ti Ti Ti Ti Ti Ti Ti Ti Ti Rh Rh Rh Rh Rh Rh Rh Rh Rh Rh Rh Rh Rh Rh Rh Rh Rh Rh Rh Rh Rh Rh Rh Rh Rh Rh Rh Rh Rh Rh Rh Rh Rh Rh Rh Rh Rh Rh Rh Rh Rh Rh Rh Rh Rh Rh Rh Rh Rh Rh Rh Rh Rh Rh Rh Rh Rh Rh Rh Rh Rh Rh Rh Rh Rh Rh Rh Rh Rh Rh Rh Rh Rh Rh Rh Rh Rh Rh Al", "lowest_form_A": [[9.93, 3.37, 18.46], [12.0, 1.18, 18.49], [2.04, 4.05, 18.47], [14.06, -0.97, 18.46], [4.16, 1.89, 18.52], [4.92, 4.77, 18.52], [-0.01, 6.21, 18.44], [6.21, -0.24, 18.47], [7.03, 2.67, 18.52], [7.85, 5.52, 18.47], [8.24, -2.38, 18.46], [9.1, 0.5, 18.49], [11.13, -1.67, 18.49], [8.7, 2.19, 19.66], [10.74, 0.0, 19.64], [11.54, 2.84, 19.67], [12.8, -2.11, 19.67], [2.91, 0.68, 19.66], [3.64, 3.53, 19.66], [9.51, 5.06, 19.66], [4.99, -1.45, 19.66], [5.87, 1.4, 19.66], [6.59, 4.39, 19.66], [1.61, 5.72, 19.66], [7.88, -0.72, 19.67], [4.5, 6.45, 19.66], [-0.01, 6.21, 21.76], [3.95, -0.75, 21.79], [2.63, 1.65, 21.8], [1.39, 3.95, 21.79], [2.73, 6.26, 21.79], [6.63, -0.76, 21.79], [5.28, 1.58, 21.92], [4.09, 3.95, 21.92], [5.47, 6.21, 21.8], [9.43, -0.79, 21.76], [8.0, 1.46, 21.8], [6.73, 3.8, 21.92], [8.09, 6.13, 21.79], [12.08, -0.73, 21.76], [10.71, 1.54, 21.76], [9.42, 3.81, 21.79], [7.39, 7.16, 12.4], [9.51, 5.0, 12.2], [4.87, -1.35, 12.4], [0.87, 2.92, 12.37], [1.69, 5.83, 12.39], [7.83, -0.66, 12.4], [2.85, 0.76, 12.38], [3.74, 3.63, 12.41], [4.55, 6.49, 12.4], [10.73, 0.02, 12.41], [5.75, 1.48, 12.4], [6.62, 4.28, 12.39], [8.7, 2.15, 12.38], [-1.68, 6.68, 13.5], [0.41, 4.59, 13.5], [1.2, 7.46, 13.55], [2.49, 2.42, 13.59], [3.3, 5.29, 13.58], [9.48, -1.16, 13.57], [4.52, 0.28, 13.6], [5.37, 3.13, 13.61], [6.17, 5.96, 13.59], [12.39, -0.47, 13.57], [7.43, 1.0, 13.58], [8.29, 3.85, 13.53], [10.36, 1.71, 13.55], [7.86, 5.5, 14.74], [9.92, 3.38, 14.73], [-0.03, 6.23, 14.72], [11.99, 1.22, 14.78], [2.06, 4.09, 14.76], [2.88, 6.95, 14.78], [3.28, -0.94, 14.77], [4.13, 1.93, 14.78], [4.94, 4.79, 14.79], [11.14, -1.66, 14.79], [6.19, -0.2, 14.78], [7.02, 2.66, 14.78], [9.09, 0.51, 14.79], [9.5, 5.03, 15.99], [11.57, 2.88, 16.01], [1.64, 5.75, 16.01], [2.89, 0.72, 16.03], [3.71, 3.6, 16.04], [4.53, 6.46, 16.03], [4.95, -1.42, 16.01], [5.79, 1.46, 16.04], [6.61, 4.32, 16.03], [12.8, -2.14, 16.02], [7.84, -0.69, 16.02], [8.68, 2.18, 16.02], [10.74, 0.02, 16.03], [8.26, 3.84, 17.28], [10.34, 1.69, 17.26], [0.41, 4.55, 17.26], [12.39, -0.48, 17.26], [2.48, 2.38, 17.28], [3.29, 5.26, 17.29], [9.08, 6.68, 17.27], [4.55, 0.24, 17.28], [5.37, 3.11, 17.31], [6.18, 5.98, 17.28], [6.6, -1.9, 17.27], [7.45, 0.98, 17.28], [9.49, -1.18, 17.26], [-4.03, 8.54, 1.43], [-0.02, 1.51, 1.43], [-1.39, 3.85, 1.45], [-2.69, 6.23, 1.44], [-1.33, 8.55, 1.45], [2.66, 1.53, 1.41], [1.3, 3.83, 1.45], [-0.0, 6.19, 1.49], [1.38, 8.49, 1.45], [5.39, 1.53, 1.42], [4.02, 3.84, 1.41], [2.71, 6.15, 1.45], [4.05, 8.49, 1.44], [8.07, 1.51, 1.42], [6.71, 3.88, 1.41], [5.38, 6.2, 1.42], [-2.68, 7.74, 3.63], [1.34, 0.74, 3.62], [-0.02, 3.06, 3.63], [-1.35, 5.39, 3.64], [0.01, 7.72, 3.63], [4.04, 0.75, 3.62], [2.68, 3.07, 3.6], [1.34, 5.38, 3.63], [2.69, 7.7, 3.64], [6.72, 0.74, 3.62], [5.38, 3.06, 3.61], [4.04, 5.38, 3.62], [5.39, 7.71, 3.64], [9.4, 0.73, 3.64], [8.05, 3.06, 3.61], [6.72, 5.39, 3.62], [-1.34, 6.93, 5.81], [2.7, -0.06, 5.82], [1.34, 2.26, 5.81], [-0.01, 4.59, 5.81], [1.34, 6.92, 5.81], [5.39, -0.04, 5.82], [4.04, 2.27, 5.81], [2.68, 4.58, 5.81], [4.03, 6.92, 5.83], [8.07, -0.05, 5.82], [6.71, 2.28, 5.83], [5.37, 4.6, 5.82], [6.73, 6.93, 5.84], [10.75, -0.06, 5.83], [9.4, 2.28, 5.82], [8.06, 4.6, 5.81], [-0.01, 6.12, 7.99], [4.08, -0.85, 8.0], [2.72, 1.47, 8.01], [1.34, 3.76, 7.99], [2.68, 6.09, 8.01], [6.75, -0.85, 8.0], [4.03, 3.8, 8.0], [5.37, 6.12, 8.03], [9.41, -0.86, 8.02], [8.05, 1.49, 8.02], [6.71, 3.84, 8.01], [8.09, 6.15, 8.05], [12.12, -0.84, 8.03], [10.74, 1.47, 8.02], [9.37, 3.83, 8.01], [1.25, 5.24, 10.16], [4.14, 0.67, 10.26], [2.66, 2.95, 10.27], [4.0, 5.3, 10.29], [2.74, 7.58, 10.27], [6.79, 0.65, 10.29], [5.38, 3.04, 10.3], [6.75, 5.43, 10.26], [5.42, 7.7, 10.3], [9.4, 0.66, 10.31], [8.04, 3.11, 10.24], [0.07, 7.59, 10.18], [-2.6, 7.72, 10.26], [1.33, 0.7, 10.31], [-0.11, 3.01, 10.21], [5.41, 1.49, 8.03]], "top_of_the_easiest_route_A": [[9.93, 3.37, 18.46], [12.0, 1.18, 18.49], [2.04, 4.05, 18.47], [14.06, -0.97, 18.46], [4.16, 1.89, 18.52], [4.92, 4.77, 18.52], [-0.01, 6.21, 18.44], [6.21, -0.24, 18.47], [7.03, 2.67, 18.52], [7.85, 5.52, 18.47], [8.24, -2.38, 18.46], [9.1, 0.5, 18.49], [11.13, -1.67, 18.49], [8.7, 2.19, 19.66], [10.74, 0.0, 19.64], [11.54, 2.84, 19.67], [12.8, -2.11, 19.67], [2.91, 0.68, 19.66], [3.64, 3.53, 19.66], [9.51, 5.06, 19.66], [4.99, -1.45, 19.66], [5.87, 1.4, 19.66], [6.59, 4.39, 19.66], [1.61, 5.72, 19.66], [7.88, -0.72, 19.67], [4.5, 6.45, 19.66], [-0.01, 6.21, 21.76], [3.95, -0.75, 21.79], [2.63, 1.65, 21.8], [1.39, 3.95, 21.79], [2.73, 6.26, 21.79], [6.63, -0.76, 21.79], [5.28, 1.58, 21.92], [4.09, 3.95, 21.92], [5.47, 6.21, 21.8], [9.43, -0.79, 21.76], [8.0, 1.46, 21.8], [6.73, 3.8, 21.92], [8.09, 6.13, 21.79], [12.08, -0.73, 21.76], [10.71, 1.54, 21.76], [9.42, 3.81, 21.79], [7.36, 7.16, 12.41], [9.4, 4.96, 12.41], [4.82, -1.39, 12.4], [0.8, 2.87, 12.23], [1.59, 5.8, 12.39], [7.76, -0.69, 12.4], [2.83, 0.74, 12.38], [3.71, 3.62, 12.39], [4.5, 6.49, 12.39], [10.68, 0.04, 12.32], [5.72, 1.46, 12.4], [6.55, 4.28, 12.41], [8.6, 2.11, 12.43], [-1.73, 6.66, 13.55], [0.36, 4.54, 13.5], [1.15, 7.44, 13.57], [2.44, 2.41, 13.54], [3.24, 5.28, 13.55], [9.44, -1.16, 13.56], [4.49, 0.26, 13.59], [5.32, 3.11, 13.61], [6.13, 5.97, 13.59], [12.34, -0.46, 13.54], [7.37, 0.97, 13.62], [8.2, 3.8, 13.61], [10.3, 1.69, 13.57], [7.79, 5.5, 14.79], [9.89, 3.35, 14.76], [-0.07, 6.22, 14.75], [11.95, 1.21, 14.74], [2.01, 4.07, 14.73], [2.84, 6.94, 14.77], [3.25, -0.95, 14.78], [4.1, 1.92, 14.78], [4.9, 4.79, 14.78], [11.1, -1.64, 14.77], [6.15, -0.22, 14.78], [6.97, 2.64, 14.8], [9.05, 0.49, 14.78], [9.48, 5.02, 16.01], [11.55, 2.87, 16.01], [1.62, 5.74, 16.0], [2.86, 0.72, 16.02], [3.68, 3.59, 16.03], [4.5, 6.46, 16.03], [4.92, -1.43, 16.02], [5.75, 1.44, 16.05], [6.57, 4.3, 16.05], [12.77, -2.14, 16.02], [7.82, -0.7, 16.03], [8.66, 2.16, 16.03], [10.72, 0.02, 16.02], [8.26, 3.84, 17.29], [10.33, 1.68, 17.26], [0.41, 4.54, 17.27], [12.38, -0.48, 17.26], [2.46, 2.38, 17.27], [3.28, 5.25, 17.28], [9.07, 6.68, 17.28], [4.54, 0.24, 17.29], [5.36, 3.11, 17.32], [6.17, 5.98, 17.28], [6.59, -1.9, 17.27], [7.44, 0.97, 17.29], [9.48, -1.18, 17.26], [-3.98, 8.55, 1.43], [0.03, 1.53, 1.43], [-1.34, 3.86, 1.46], [-2.64, 6.24, 1.44], [-1.27, 8.57, 1.45], [2.72, 1.55, 1.41], [1.36, 3.85, 1.45], [0.05, 6.21, 1.49], [1.44, 8.51, 1.44], [5.45, 1.55, 1.42], [4.07, 3.86, 1.41], [2.76, 6.17, 1.45], [4.1, 8.51, 1.43], [8.12, 1.52, 1.41], [6.76, 3.89, 1.41], [5.44, 6.22, 1.42], [-2.6, 7.76, 3.63], [1.43, 0.77, 3.61], [0.07, 3.08, 3.62], [-1.27, 5.42, 3.64], [0.09, 7.75, 3.62], [4.13, 0.78, 3.62], [2.76, 3.1, 3.6], [1.42, 5.41, 3.63], [2.78, 7.74, 3.64], [6.8, 0.77, 3.62], [5.46, 3.09, 3.61], [4.12, 5.42, 3.63], [5.47, 7.74, 3.63], [9.49, 0.76, 3.62], [8.14, 3.09, 3.61], [6.81, 5.42, 3.62], [-1.22, 6.96, 5.81], [2.82, -0.02, 5.81], [1.46, 2.3, 5.79], [0.11, 4.63, 5.82], [1.47, 6.97, 5.81], [5.51, 0.0, 5.82], [4.16, 2.31, 5.8], [2.8, 4.62, 5.8], [4.15, 6.97, 5.83], [8.19, 0.0, 5.83], [6.83, 2.31, 5.84], [5.49, 4.64, 5.81], [6.84, 6.96, 5.82], [10.87, -0.02, 5.81], [9.52, 2.32, 5.82], [8.18, 4.63, 5.83], [0.18, 6.18, 7.97], [4.23, -0.79, 7.99], [2.87, 1.52, 7.98], [1.48, 3.81, 7.97], [2.84, 6.16, 7.99], [6.92, -0.75, 8.01], [4.17, 3.84, 7.99], [5.51, 6.17, 8.02], [9.55, -0.78, 8.07], [8.25, 1.56, 8.06], [6.83, 3.87, 8.0], [8.22, 6.2, 8.01], [12.26, -0.8, 8.01], [10.92, 1.51, 7.98], [9.55, 3.84, 8.07], [4.19, 5.36, 10.26], [0.33, 7.71, 10.22], [4.34, 0.73, 10.28], [2.8, 3.0, 10.21], [2.94, 7.64, 10.29], [7.09, 0.78, 10.34], [5.5, 3.08, 10.29], [6.87, 5.57, 10.31], [5.56, 7.83, 10.28], [10.18, 1.96, 10.45], [8.08, 3.3, 10.29], [-1.12, 5.49, 10.19], [-2.43, 7.78, 10.29], [1.62, 0.7, 10.2], [1.51, 5.3, 10.12], [5.56, 1.53, 8.03]]}, "notes_on_the_results": {"doubts": ["For Al in place of Rh, with one Rh vacancy, at the interface: the host can rebuild around it into a structure that is 0.74 eV lower in r²SCAN, at the relaxations' settings. That was set aside, so its forms here are only metastable, and a route through rebuilt ones might have a lower top."]}, "run_times": ["search for forms and paths on the learned potential PET-MAD, 16 runs (107 to 187 atoms): 3 to 953 s each on 8 vCPUs (AMD EPYC, Intel Xeon).", "search for forms and paths on the learned potential PET-MAD, 2 runs (186 to 188 atoms): 4,740 to 11,613 s each on 16 vCPUs (AMD EPYC, Intel Xeon).", "r²SCAN relaxations of forms, paths and saddles in the DFT code, 51 runs (186 to 187 atoms): 214 to 1,513 s each on 16 vCPUs (AMD EPYC, Intel Xeon).", "r²SCAN single point, with a search for lower electronic states, in the DFT code, 18 runs (107 to 187 atoms): 37 to 124 s each on one H100.", "PBEsol stresses of the perfect crystal, for its lattice, in the DFT code (1 atoms): 6 s on 16 vCPUs (AMD EPYC).", "PBEsol single point, with a search for lower electronic states, in the DFT code, 9 runs (107 to 187 atoms): 22 to 48 s each on one H100.", "RPBE stresses of the perfect crystal, for its lattice, in the DFT code (1 atoms): 5 s on 16 vCPUs (AMD EPYC).", "RPBE single point, with a search for lower electronic states, in the DFT code, 10 runs (107 to 187 atoms): 23 to 75 s each on one H100.", "r²SCAN single point, with a search for lower electronic states, in the DFT code (187 atoms): 116 s on one H200.", "PBEsol single point, with a search for lower electronic states, in the DFT code, 2 runs (108 to 187 atoms): 21 to 75 s each on one H200.", "r²SCAN relaxations of forms, paths and saddles in the DFT code, 5 runs (107 to 108 atoms): 304 to 819 s each on 8 vCPUs (AMD EPYC, Intel Xeon).", "r²SCAN single point, with a search for lower electronic states, in the DFT code (108 atoms): 357 s on 16 vCPUs (Intel Xeon).", "RPBE single point, with a search for lower electronic states, in the DFT code (108 atoms): 22 s on one H200."]}